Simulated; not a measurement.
{"formula": "Li3Mg3In2", "space_group": "R3m", "property": "Bader charges", "method": {"name": "r²SCAN, with Bader's analysis of the density", "program": "our DFT code", "known_error": "In our tests on over 100 crystals, our DFT code's and VASP's mean charges of an element differed by 0.01 e in the median, and by about 0.3 e at most, in perchlorates, where our DFT code's match a calculation with all the electrons."}, "notes": ["Sites are numbered by element in the order of the structure's list, and are given only where an element's atoms differ by 0.05 e or more.", "A Bader charge is not an oxidation state: in a salt it's usually smaller, and in an alloy it also counts how the atoms share the space.", "Our own script averages the atoms' charges, and gives any maximum of the density on a bond between two like atoms of a non-metal or metalloid to those atoms.", "Electrons between the atoms, as in an electride, count as an atom's unless the density has a maximum there."], "caution": "The crystal's structure or ground state is in some doubt; see the notes after the results.", "values": {"mean_charges_e": {"Li": 0.85, "Mg": 1.3, "In": -3.23}, "charges_of_unlike_sites_e": {"Mg1": 1.25, "Mg2": 1.36, "Mg3": 1.3, "In1": -3.3, "In2": -3.17}, "mean_basin_volumes_Å3": {"Li": 4.1, "Mg": 9.7, "In": 59.4}}, "structure": {"cell": {"a": 4.835, "c": 23.731}, "sites": [["Li", "3a", 0, 0, 0], ["Li", "3a", 0, 0, 0.1205], ["Li", "3a", 0, 0, 0.4925], ["Mg", "3a", 0, 0, 0.3705], ["Mg", "3a", 0, 0, 0.6216], ["Mg", "3a", 0, 0, 0.8704], ["In", "3a", 0, 0, 0.2439], ["In", "3a", 0, 0, 0.7469]], "relaxed_in": "r²SCAN", "starting_structure": "a guess, made by putting other elements into another crystal's structure, and relaxing or resizing it with learned potentials"}, "ground_state": {"method": "r²SCAN", "program": "our DFT code", "energy_above_hull_meV_per_atom": 0, "magnetic_order": "none"}, "notes_on_the_results": {"notes": ["The remaining notes are on the crystal's structure and ground state.", "Learned potentials relaxed some other structures of this formula and put them higher, and DFT didn't calculate them, so one may still be lower."]}, "run_times": {"this_property": ["Our DFT code, r²SCAN single point with Bader charges (8 atoms, 500 k-points): 24 s on 4 vCPUs (Intel Xeon)."]}}